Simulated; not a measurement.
{"material": "I4/mmm Hf₃Te₂(001) on I4/mmm Ca₄P₂O(001)", "family": "metals on semiconductors and insulators", "design": {"substrate": "Ca4P2O", "film": "Hf3Te2", "fit": 1}, "method": "One abrupt interface between two stoichiometric slabs in vacuum, at 0 K, with the film strained to the substrate. Each crystal was relaxed beforehand in r²SCAN+rVV10 in VASP. The learned potential PET-MAD ranked its faces and endings, and with D3 chose the arrangement, and but for a ferromagnet set the film's thinning and inner displacements and each slab's far face, which DFT holds as they are. r²SCAN+rVV10 in our DFT code (PAW, 480 eV, dipole correction) relaxed up to 6 Å on each side of the interface, and the same atoms of each slab alone, for up to three pairs of endings. The values are those of the pair with the highest work of separation less what its two cuts cost in the potential. Band edges are those of the unstrained bulk crystals in HSE06, plus any spin–orbit shift from r²SCAN in VASP, lined up by the atoms' potentials in each slab's middle, and followed to the interface along any field there.", "check_against_measurements": {"summary": "The barriers were compared with published measurements on 249 pairs, whatever face was measured and with a pair's two barriers related by its measured gap, and were 0.45 eV off for electrons and 0.53 for holes (root mean square), with the largest misses on wide gaps. Their differences between two substrates under one metal beat predicting none, though for electrons only narrowly without the gaps of over 5 eV, but those between two metals on one substrate didn't: they were 0.44 eV off against 0.38, though 70% of those measured at 0.2 eV or more had the right sign. The works were compared with those of 62 pairs, mostly from liquid drops on ceramics or glass and then raised by 28% (the median by which the solid metals' calculated surface energies exceed their liquids' measured surface tensions), and were 0.76 J/m² too high on average, most of all on nitrides, SiC and diamond, and their differences were worse than predicting none (1.04 against 0.54 J/m²). The dipole is unchecked. Where two metals' barriers were calculated to differ by 0.65 eV or more, the measured difference was typically a third of that, so a ranking of metals is the calculation's, and may not hold in real contacts. The 25 electron barriers that were calculated at 0.6 eV or less, with 1.5 eV or more for holes, were 0.5 eV too low on average. About a fifth of the library was added after this comparison: most of its magnets, ordered alloys and semimetals, every crystal of over 24 atoms, and those with Pr, Nd or a noble gas. Eleven electron barriers with those metals, seven of them Cr's, were then 0.77 eV off, or 0.43 without Cr on BN, which was 2.2 eV too low. Three more were stopped unfinished.", "properties": {"electron barrier": {"bar": "missed, with an error in a change of substrate of 0.63 eV, against a bar of 0.40 and 1.31 for predicting no change", "least_change_taken_as_resolved": "0.65 eV"}, "hole barrier": {"bar": "missed, with an error in a change of substrate of 0.80 eV, against a bar of 0.40 and 1.71 for predicting no change", "least_change_taken_as_resolved": "0.8 eV"}}, "failed": {"a barrier's change between two metals on one substrate": "an error of 0.44 eV, against a bar of 0.40 and 0.38 for predicting no change", "work of separation": "an error in a change of 1.04 J/m², against a bar of 0.45 and 0.54 for predicting no change"}}, "warnings": ["Nothing tests whether the two crystals would react, or whether this interface could be grown. Other faces, endings or oxygen contents can give very different values."], "caution": "Some of these results are doubtful; see the notes after them.", "substrate": {"formula": "Ca4P2O", "space_group": "I4/mmm", "lattice_lengths_A": [4.483, 4.483, 15.008], "face": "(001)", "cells_in_the_ending": 1, "outer_planes_before_relaxing": "Ca, P at 0.6 Å, Ca₂O at 2.6 Å", "hse06_gap_eV": 2.04, "spin_orbit_coupling_included": false, "bare_ionisation_energy_eV": 3.95, "bare_electron_affinity_eV": 1.91}, "film": {"formula": "Hf3Te2", "space_group": "I4/mmm", "lattice_lengths_A": [3.68, 3.68, 18.276], "face": "(001)", "cells_in_the_ending": 1, "outer_planes_before_relaxing": "Te, Hf at 1.3 Å", "bare_work_function_eV": 4.03}, "fit": "8 cells of Hf₃Te₂(001) on 5 of Ca₄P₂O(001), with [110] along [2-10], in 100.5 Å² and 185 atoms; the film is strained by −3.7% and −3.7% in the plane and +2.4% along its normal", "values": {"electron_barrier_eV": 1.58, "hole_barrier_eV": 0.46, "work_of_separation_J_per_m2": 0.48, "shortest_distance_across_A": 3.2, "interface_dipole_eV": 0.54}, "standard_errors": {}, "definitions": {"electron_barrier_eV": "The substrate's conduction edge less the Fermi level.", "hole_barrier_eV": "The Fermi level less the substrate's valence edge.", "work_of_separation_J_per_m2": "The energy to part the interface into two relaxed slabs, with the film still strained.", "shortest_distance_across_A": "The shortest distance between an atom of the substrate and one of the film.", "interface_dipole_eV": "How far joining raises the film's levels against the substrate's, from where a common vacuum level puts them."}, "search": ["the learned potential PET-MAD, with D3's dispersion, relaxed 32 placings, and has a work of separation of 0.59 J/m² for this one", "Ca₄P₂O ends, before relaxing and in one cell of its face, in Ca, P at 0.6 Å, Ca₂O at 2.6 Å", "Hf₃Te₂ ends, before relaxing and in one cell of its face, in Te, Hf at 1.3 Å"], "other_endings": [], "bonding": "shortest distance across 3.20 Å (Te–Ca, the film's atom first); contacts within 1.17 times their covalent radii and 0.7 Å of both atoms' shortest: Te–Ca 4.0 per nm² at 3.20–3.27 Å", "structure": {"cell_A": [[4.483, 8.966, 0.0], [-8.966, 4.483, 0.0], [0.0, 0.0, 51.84]], "symbols": "Ca P Ca Ca O P Ca Ca P Ca Ca O P Ca Ca P Ca Ca O P Ca Ca P Ca Ca O P Ca Ca P Ca Ca O P Ca Ca P Ca Ca O P Ca Ca P Ca Ca O P Ca Ca P Ca Ca O P Ca Ca P Ca Ca O P Ca Ca P Ca Ca O P Ca Ca P Ca Ca O P Ca Ca P Ca Ca O P Ca Ca P Ca Ca O P Ca Ca P Ca Ca O P Ca Ca P Ca Ca O P Ca Te Hf Hf Hf Te Te Hf Hf Hf Te Te Hf Hf Hf Te Te Hf Hf Hf Te Te Hf Hf Hf Te Te Hf Hf Hf Te Te Hf Hf Hf Te Te Hf Hf Hf Te Te Hf Hf Hf Te Te Hf Hf Hf Te Te Hf Hf Hf Te Te Hf Hf Hf Te Te Hf Hf Hf Te Te Hf Hf Hf Te Te Hf Hf Hf Te Te Hf Hf Hf Te", "substrate_atoms": 105, "positions_from_the_learned_potential_A": [[-4.48, 4.49, 6.63], [-2.25, 6.72, 7.08], [-2.24, 4.48, 9.14], [-4.49, 6.72, 9.15], [-4.48, 4.48, 9.1], [-2.24, 6.72, 11.2], [-0.0, 8.97, 11.76], [-2.24, 6.72, 14.07], [-4.48, 4.48, 14.63], [-4.48, 6.72, 16.67], [-2.24, 4.48, 16.67], [-2.24, 6.72, 16.67], [-4.48, 4.48, 18.71], [-2.24, 6.72, 19.27], [-4.48, 4.48, 21.57], [-2.24, 6.72, 22.13], [-2.23, 4.47, 24.19], [-4.48, 6.73, 24.19], [-4.48, 4.49, 24.22], [-2.25, 6.73, 26.19], [-0.1, 8.99, 26.73], [-4.48, 8.97, 6.63], [-2.25, 11.21, 7.08], [-2.24, 8.96, 9.14], [-4.49, 11.21, 9.15], [-4.48, 8.96, 9.1], [-2.24, 11.21, 11.2], [-4.48, 4.48, 11.76], [-2.24, 11.21, 14.07], [-4.48, 8.97, 14.63], [-4.48, 11.21, 16.67], [-2.24, 8.97, 16.67], [-2.24, 11.21, 16.67], [-4.48, 8.97, 18.71], [-2.24, 11.21, 19.27], [-4.48, 8.97, 21.57], [-2.24, 11.21, 22.13], [-2.25, 8.96, 24.17], [-4.49, 11.2, 24.18], [-4.48, 8.96, 24.17], [-2.25, 11.18, 26.19], [-4.41, 4.54, 26.73], [0.0, 0.01, 6.63], [-6.73, 6.72, 7.08], [-6.73, 4.48, 9.14], [-0.0, 2.24, 9.15], [4.48, 8.96, 9.1], [-6.72, 6.72, 11.2], [-4.48, 8.97, 11.76], [-6.72, 6.72, 14.07], [0.0, 0.0, 14.63], [0.0, 2.24, 16.67], [-6.72, 4.48, 16.67], [-6.72, 6.72, 16.67], [0.0, 0.0, 18.71], [-6.72, 6.72, 19.27], [-8.97, 4.48, 21.57], [-6.72, 6.72, 22.13], [-6.72, 4.48, 24.21], [-0.01, 2.23, 24.22], [-4.48, 13.44, 24.22], [-6.72, 6.73, 26.2], [-4.46, 8.98, 26.8], [0.0, 4.49, 6.63], [2.24, 6.72, 7.08], [2.24, 4.48, 9.14], [-0.0, 6.72, 9.15], [-0.0, 4.48, 9.1], [2.24, 6.72, 11.2], [4.48, 8.97, 11.76], [2.24, 6.72, 14.07], [0.0, 4.48, 14.63], [0.0, 6.72, 16.67], [-6.72, 8.97, 16.67], [2.24, 6.72, 16.67], [0.0, 4.48, 18.71], [2.24, 6.72, 19.27], [0.0, 4.48, 21.57], [2.24, 6.72, 22.13], [-6.72, 8.96, 24.19], [0.01, 6.72, 24.21], [0.01, 4.48, 24.2], [2.26, 6.72, 26.2], [-4.49, 13.35, 26.76], [0.0, 8.97, 6.63], [-2.25, 2.24, 7.08], [2.24, 8.96, 9.14], [-0.0, 11.21, 9.15], [-0.0, 8.96, 9.1], [-2.24, 2.24, 11.2], [-0.0, 4.48, 11.76], [-2.24, 2.24, 14.07], [0.0, 8.97, 14.63], [-4.48, 2.24, 16.67], [2.24, 8.97, 16.67], [-2.24, 2.24, 16.67], [0.0, 8.97, 18.71], [-2.24, 2.24, 19.27], [0.0, 8.97, 21.57], [-2.24, 2.24, 22.13], [2.24, 8.98, 24.23], [-4.48, 2.25, 24.2], [-0.01, 8.96, 24.22], [-2.26, 2.26, 26.23], [0.07, 4.46, 26.77], [3.17, 7.95, 45.21], [0.93, 9.07, 43.84], [3.17, 7.95, 42.12], [0.93, 9.07, 40.37], [3.17, 7.95, 39.01], [0.93, 9.07, 35.89], [3.17, 7.95, 34.53], [0.92, 9.06, 32.79], [3.18, 7.94, 31.06], [-3.55, 11.31, 29.65], [0.93, 3.46, 45.21], [-1.31, 4.58, 43.84], [0.93, 3.46, 42.12], [-1.31, 4.58, 40.37], [0.93, 3.47, 39.01], [-1.32, 4.59, 35.89], [0.93, 3.47, 34.53], [-1.31, 4.6, 32.78], [0.94, 3.47, 31.06], [-5.8, 6.82, 29.65], [-4.67, 9.07, 45.21], [2.05, 5.71, 43.84], [-4.68, 9.07, 42.12], [2.05, 5.71, 40.37], [-4.68, 9.07, 39.01], [2.05, 5.71, 35.89], [-4.68, 9.07, 34.53], [2.05, 5.7, 32.78], [-4.68, 9.06, 31.04], [-2.43, 7.94, 29.64], [-1.31, 10.19, 45.21], [-3.55, 11.31, 43.84], [-1.31, 10.19, 42.12], [-3.56, 11.31, 40.37], [-1.32, 10.19, 39.01], [-3.56, 11.31, 35.89], [-1.31, 10.19, 34.53], [-3.55, 11.31, 32.78], [-1.32, 10.18, 31.06], [0.97, 9.07, 29.7], [-6.92, 4.58, 45.21], [-0.19, 1.22, 43.84], [-6.92, 4.58, 42.12], [-0.19, 1.22, 40.37], [-6.92, 4.59, 39.01], [-0.2, 1.22, 35.89], [-6.92, 4.59, 34.53], [-0.18, 1.22, 32.78], [-6.92, 4.59, 31.04], [-4.68, 3.43, 29.69], [-3.55, 5.71, 45.21], [-5.8, 6.83, 43.84], [-3.55, 5.71, 42.12], [-5.8, 6.83, 40.37], [-3.56, 5.71, 39.01], [-5.8, 6.83, 35.89], [-3.56, 5.71, 34.53], [-5.79, 6.82, 32.78], [-3.56, 5.72, 31.05], [-1.35, 4.59, 29.67], [-0.19, 6.83, 45.21], [-2.43, 7.95, 43.84], [-0.19, 6.83, 42.12], [-2.44, 7.95, 40.37], [-0.2, 6.83, 39.01], [-2.44, 7.95, 35.89], [-0.19, 6.83, 34.53], [-2.43, 7.95, 32.78], [-0.19, 6.82, 31.04], [2.05, 5.71, 29.66], [-2.43, 2.34, 45.21], [-4.68, 3.46, 43.84], [-2.43, 2.34, 42.12], [-4.68, 3.46, 40.37], [-2.44, 2.34, 39.01], [-4.68, 3.46, 35.89], [-2.43, 2.34, 34.53], [-4.68, 3.47, 32.78], [-2.43, 2.35, 31.08], [-0.2, 1.26, 29.68]], "relaxed_positions_A": [[-4.48, 4.49, 6.63], [-2.25, 6.72, 7.08], [-2.24, 4.48, 9.14], [-4.49, 6.72, 9.15], [-4.48, 4.48, 9.1], [-2.24, 6.72, 11.2], [0.0, 8.97, 11.76], [-2.24, 6.72, 14.07], [-4.48, 4.48, 14.63], [-4.48, 6.72, 16.67], [-2.24, 4.48, 16.67], [-2.24, 6.72, 16.67], [-4.48, 4.48, 18.71], [-2.24, 6.72, 19.27], [-4.48, 4.48, 21.57], [-2.24, 6.72, 22.13], [-2.23, 4.48, 24.17], [-4.48, 6.73, 24.17], [-4.48, 4.49, 24.22], [-2.25, 6.73, 26.19], [-0.07, 9.0, 26.68], [-4.48, 8.97, 6.63], [-2.25, 11.21, 7.08], [-2.24, 8.96, 9.14], [-4.49, 11.21, 9.15], [-4.48, 8.96, 9.1], [-2.24, 11.21, 11.2], [-4.48, 4.48, 11.76], [-2.24, 11.21, 14.07], [-4.48, 8.97, 14.63], [-4.48, 11.21, 16.67], [-2.24, 8.97, 16.67], [-2.24, 11.21, 16.67], [-4.48, 8.97, 18.71], [-2.24, 11.21, 19.27], [-4.48, 8.97, 21.57], [-2.24, 11.21, 22.13], [-2.25, 8.96, 24.16], [-4.48, 11.2, 24.17], [-4.48, 8.96, 24.19], [-2.25, 11.18, 26.19], [-4.42, 4.51, 26.69], [0.0, 0.01, 6.63], [-6.73, 6.72, 7.08], [-6.73, 4.48, 9.14], [-0.0, 2.24, 9.15], [4.48, 8.96, 9.1], [-6.72, 6.72, 11.2], [-4.48, 8.97, 11.76], [-6.72, 6.72, 14.07], [0.0, 0.0, 14.63], [0.0, 2.24, 16.67], [-6.72, 4.48, 16.67], [-6.72, 6.72, 16.67], [0.0, 0.0, 18.71], [-6.72, 6.72, 19.27], [-8.97, 4.48, 21.57], [-6.72, 6.72, 22.13], [-6.72, 4.48, 24.19], [-0.0, 2.24, 24.2], [-4.48, 13.44, 24.23], [-6.72, 6.73, 26.2], [-4.46, 8.97, 26.75], [0.0, 4.49, 6.63], [2.24, 6.72, 7.08], [2.24, 4.48, 9.14], [-0.0, 6.72, 9.15], [-0.0, 4.48, 9.1], [2.24, 6.72, 11.2], [4.48, 8.97, 11.76], [2.24, 6.72, 14.07], [0.0, 4.48, 14.63], [0.0, 6.72, 16.67], [-6.72, 8.97, 16.67], [2.24, 6.72, 16.67], [0.0, 4.48, 18.71], [2.24, 6.72, 19.27], [0.0, 4.48, 21.57], [2.24, 6.72, 22.13], [-6.72, 8.96, 24.18], [0.01, 6.72, 24.19], [0.01, 4.48, 24.22], [2.26, 6.72, 26.2], [-4.5, 13.39, 26.72], [0.0, 8.97, 6.63], [-2.25, 2.24, 7.08], [2.24, 8.96, 9.14], [-0.0, 11.21, 9.15], [-0.0, 8.96, 9.1], [-2.24, 2.24, 11.2], [0.0, 4.48, 11.76], [-2.24, 2.24, 14.07], [0.0, 8.97, 14.63], [-4.48, 2.24, 16.67], [2.24, 8.97, 16.67], [-2.24, 2.24, 16.67], [0.0, 8.97, 18.71], [-2.24, 2.24, 19.27], [0.0, 8.97, 21.57], [-2.24, 2.24, 22.13], [2.24, 8.97, 24.19], [-4.48, 2.24, 24.17], [-0.0, 8.97, 24.22], [-2.25, 2.25, 26.2], [0.02, 4.46, 26.72], [3.16, 7.95, 45.28], [0.92, 9.07, 43.91], [3.16, 7.95, 42.19], [0.92, 9.07, 40.45], [3.16, 7.95, 39.08], [0.92, 9.07, 35.97], [3.16, 7.95, 34.6], [0.91, 9.08, 32.84], [3.17, 7.94, 31.09], [-3.55, 11.32, 29.66], [0.92, 3.47, 45.28], [-1.32, 4.59, 43.91], [0.92, 3.47, 42.19], [-1.32, 4.59, 40.45], [0.92, 3.47, 39.08], [-1.32, 4.59, 35.97], [0.92, 3.47, 34.6], [-1.31, 4.58, 32.83], [0.93, 3.47, 31.08], [-5.81, 6.82, 29.66], [-4.68, 9.07, 45.28], [2.04, 5.71, 43.91], [-4.68, 9.07, 42.19], [2.04, 5.71, 40.45], [-4.68, 9.07, 39.08], [2.04, 5.71, 35.97], [-4.68, 9.07, 34.6], [2.03, 5.7, 32.83], [-4.69, 9.07, 31.07], [-2.43, 7.94, 29.66], [-1.32, 10.19, 45.28], [-3.56, 11.31, 43.91], [-1.32, 10.19, 42.19], [-3.56, 11.31, 40.45], [-1.32, 10.19, 39.08], [-3.56, 11.31, 35.97], [-1.32, 10.19, 34.6], [-3.57, 11.32, 32.83], [-1.33, 10.19, 31.09], [0.95, 9.07, 29.71], [-6.92, 4.59, 45.28], [-0.2, 1.23, 43.91], [-6.92, 4.59, 42.19], [-0.2, 1.23, 40.45], [-6.92, 4.59, 39.08], [-0.2, 1.23, 35.97], [-6.92, 4.59, 34.6], [-0.2, 1.21, 32.83], [-6.92, 4.59, 31.08], [-4.69, 3.44, 29.71], [-3.56, 5.71, 45.28], [-5.8, 6.83, 43.91], [-3.56, 5.71, 42.19], [-5.8, 6.83, 40.45], [-3.56, 5.71, 39.08], [-5.8, 6.83, 35.97], [-3.56, 5.71, 34.6], [-5.79, 6.83, 32.84], [-3.56, 5.72, 31.08], [-1.35, 4.59, 29.69], [-0.2, 6.83, 45.28], [-2.44, 7.95, 43.91], [-0.2, 6.83, 42.19], [-2.44, 7.95, 40.45], [-0.2, 6.83, 39.08], [-2.44, 7.95, 35.97], [-0.2, 6.83, 34.6], [-2.44, 7.96, 32.83], [-0.2, 6.83, 31.09], [2.04, 5.72, 29.66], [-2.44, 2.35, 45.28], [-4.68, 3.47, 43.91], [-2.44, 2.35, 42.19], [-4.68, 3.47, 40.45], [-2.44, 2.35, 39.08], [-4.68, 3.47, 35.97], [-2.44, 2.35, 34.6], [-4.67, 3.48, 32.83], [-2.44, 2.35, 31.1], [-0.2, 1.25, 29.69]], "largest_force_eV_per_A": 0.059}, "notes_on_the_results": {"known_limit": "Against measurements of liquid metals on crystals with a gap, this method's works of separation did worse than predicting no change. They are those of ideal, clean faces, and can be many times the measured ones, above all on diamond, SiC and nitrides. Our DFT code often warns that a k-mesh, which is shifted off Γ, lacks the crystal's symmetry. For 107 bulk crystals with that warning, the HSE06 gaps were within 0.1 eV of VASP's. Its effect on the slabs is untested. "}, "run_times": ["structure search with the learned potential PET-MAD and D3 (185 atoms): 180 s on 16 vCPUs (AMD EPYC).", "r²SCAN+rVV10 potentials and edges of a bulk crystal in our DFT code (7 atoms): 5 s on 16 vCPUs (AMD EPYC).", "HSE06 band edges of a bulk crystal in our DFT code (7 atoms): 6 s on 16 vCPUs (AMD EPYC).", "r²SCAN+rVV10 relaxation of a slab in our DFT code, 3 runs (80 to 185 atoms): 77 to 778 s each on 16 vCPUs (AMD EPYC, Intel Xeon).", "r²SCAN+rVV10 single point of a slab in our DFT code (185 atoms): 501 s on 60 vCPUs (AMD EPYC).", "r²SCAN+rVV10 single point of a slab in our DFT code, 2 runs (80 to 105 atoms): 149 to 232 s each on 16 vCPUs (AMD EPYC)."]}